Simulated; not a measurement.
{"property": "ideal tensile strength", "host": "CuBe", "host_structure": "B2", "load": "tension along [1 1 0]", "series": ["Ideal strengths of B2 CuBe", "The ideal strength of B2 crystals in tension along [1 1 0]"], "definition": "The crystal is stretched along [1 1 0], which is z, with its atoms and the other five stresses relaxed. The x axis is along [0 0 1]. The ideal strength is the first peak of the true stress against the engineering strain, along a path that keeps the cell's periodicity and the symmetry that the load leaves. It is an upper bound for a crystal with no defects, and real ones usually fail far below it.", "method": "r²SCAN, PBEsol and RPBE each relaxed the crystal and followed its own path, in VASP 6.6.1 (a patched build), in a cell of 2 atoms with 8,192 k-points and Methfessel–Paxton smearing of 0.2 eV. All values are from plane waves to 600 eV and the PAW datasets Cu_GW and Be. Stresses were corrected for the basis's Pulay stress. An optimiser of ours relaxed whatever the load's symmetry leaves free, until what was left should change the stress by about 1% or 0.02 GPa, though a point, even the peak, can be some 6% high where the crystal is about to give way. The highest point was then nudged, within that symmetry, and relaxed again more tightly. A fall of under 2% or 0.12 GPa isn't counted as a peak. The peak is the highest calculated point, so its strain can be off by half a step, and its stress can be about 2% low. The runs had no spin. r²SCAN's path was tested near its highest stress, and further back if it was unstable there. The test took the phonons by finite displacements (Phonopy), at the 16 wavevectors of a supercell of 32 atoms with 216 k-points, and long waves in every direction from the elastic constants under that stress. It misses instabilities at other wavevectors, and any that has healed by that strain. Wavevectors are in the conventional cell's reciprocal vectors. There is no spin–orbit coupling, zero-point motion or temperature.", "known_errors": "On the cases calculated so far, the main method missed its check against published measurements, most of them taken from abstracts or at second hand: the limit in tension should be at least the strength of the best whiskers, nanowires and sheets, and was 2.4 times that at the median of 31 axes. But it was over 10% below in 5, mostly fcc metals along [1 1 0], whose measurements are themselves doubtful. Over all, the order was right in 84% of the pairs whose measurements differ by over 30%. In a sample of cases, a finer k-mesh with less smearing moved most peaks by under 1%, but several metals' by up to 7%. Where a curve pauses, the mesh can also decide whether that pause counts as the first peak, and so change the value severalfold. Single points in a second code, our DFT code, on the same structures gave most peak stresses within 2%, and all over 1 GPa within 6%. A metal's first slope is less certain than its peak. ", "peak_stress_GPa": {"r2SCAN": 31.6, "PBEsol": 30.8, "RPBE": 25.7}, "agreement": "The methods span 5.9 GPa, or 20% of their mean size.", "strain_at_the_peak_percent": {"r2SCAN": 22.5, "PBEsol": 22.5, "RPBE": 20.0}, "how_the_path_ends": {"r2SCAN, PBEsol and RPBE": "The stress passes through a smooth peak."}, "earlier_instability": "In r²SCAN the path becomes unstable at about 6.3% strain and 13.3 GPa, which is 42% of its highest stress, by a soft phonon at q = (0.5, 0.5, 0). Beyond that the crystal would leave this path. It may fail there, or turn into a less symmetric form that carries more, which wasn't followed.", "peak_stress_over_modulus_under_this_load_r2SCAN": 0.144, "unstrained_crystal": {"space_group": "Pm-3m (221)", "conventional_cell_to_which_the_indices_refer": {"r2SCAN": {"a_ang": 2.672}, "PBEsol": {"a_ang": 2.665}, "RPBE": {"a_ang": 2.72}}, "modulus_under_this_load_from_the_elastic_constants_r2SCAN_GPa": 219, "the_same_from_a_parabola_through_the_path's_first_three_points_r2SCAN_GPa": 228, "structure_r2SCAN": {"cell_ang": [[0.0, 1.889, 1.889], [0.0, -1.889, 1.889], [2.672, 0.0, 0.0]], "atoms_ang": ["Cu 0.000 0.000 0.000", "Be 1.336 0.000 1.889"]}}, "path_r2SCAN": {"columns": ["strain_percent", "stress_GPa", "energy_meV_per_atom", "volume_change_percent", "strain_along_x_percent", "strain_along_y_percent", "the_Cu–Be_bond_that_stretches_most_ang"], "rows": ["0.0 | 0.02 | 0.0 | 0.0 | 0.0 | 0.0 | 2.314", "1.0 | 2.24 | 0.7 | 0.5 | -0.7 | 0.2 | 2.324", "2.5 | 5.34 | 4.1 | 1.2 | -1.8 | 0.5 | 2.339", "5.0 | 10.6 | 15.7 | 2.7 | -3.1 | 1.0 | 2.368", "7.5 | 15.7 | 35.0 | 4.4 | -4.1 | 1.2 | 2.401", "10.0 | 20.1 | 60.7 | 6.1 | -5.0 | 1.5 | 2.435", "12.5 | 23.8 | 92.2 | 8.0 | -5.7 | 1.8 | 2.471", "15.0 | 26.9 | 128.4 | 9.9 | -6.3 | 2.0 | 2.507", "17.5 | 29.4 | 168.5 | 11.9 | -6.7 | 2.1 | 2.546", "20.0 | 31.0 | 211.3 | 13.9 | -7.1 | 2.2 | 2.585", "22.5 | 31.6 | 255.5 | 15.8 | -7.6 | 2.3 | 2.623", "25.0 | 30.6 | 299.2 | 17.5 | -8.2 | 2.4 | 2.661"]}, "tests_of_stability_r2SCAN": {"columns": ["strain_percent", "lowest_phonon", "stiffness_of_the_softest_long_wave_GPa"], "rows": ["5.0 | 1.62 THz at q = (0.5, 0.5, 0) | 15.2", "7.5 | 1.54i THz at q = (0.5, 0.5, 0) | 10.0", "12.5 | 3.43i THz at q = (0.5, 0.5, 0) | -19.0", "20.0 | 5.04i THz at q = (0.5, 0.5, 0) | -22.0"]}, "path_PBEsol_strain_percent_and_stress_GPa": "0.0 0.0; 1.0 2.11; 2.5 5.1; 5.0 10.2; 7.5 15.4; 10.0 19.5; 12.5 23.2; 15.0 26.3; 17.5 28.7; 20.0 30.4; 22.5 30.8; 25.0 30.0", "path_RPBE_strain_percent_and_stress_GPa": "0.0 0.01; 1.0 1.82; 2.5 4.46; 5.0 8.87; 7.5 13.2; 10.0 16.8; 12.5 19.8; 15.0 22.4; 17.5 24.4; 20.0 25.7; 22.5 25.4; 25.0 24.3", "at_the_highest_stress_r2SCAN": {"space_group": "Cmmm (65)", "stresses_xx_yy_zz_yz_xz_xy_GPa_tension_positive": [0.0, 0.02, 31.6, 0.0, 0.0, 0.0], "bonds_in_the_cell_with_their_lengths_unstrained_and_here_ang": ["4 Cu–Be: 2.31 to 2.62", "2 Cu–Cu: 2.67 to 3.02", "2 Be–Be: 2.67 to 3.02", "4 Cu–Be: 2.31 to 2.29", "1 Cu–Cu: 2.67 to 2.47", "1 Be–Be: 2.67 to 2.47"], "structure": {"cell_ang": [[0.0, 1.932, 2.314], [0.0, -1.932, 2.314], [2.469, 0.0, 0.0]], "atoms_ang": ["Cu 0.000 0.000 0.000", "Be 1.234 0.000 2.314"]}}, "run_times": ["r²SCAN relaxation of the crystal, in VASP (2 atoms): 91 s on 16 vCPUs (AMD EPYC).", "r²SCAN relaxations along the path, in VASP (2 atoms): 459 s on 16 vCPUs (AMD EPYC).", "r²SCAN phonons and stiffness of the unstrained crystal, in VASP (32 atoms): 627 s on 32 vCPUs (AMD EPYC).", "r²SCAN phonons and stiffness of the strained crystal, in VASP, 4 runs (32 atoms): 1,207 to 2,232 s each on 32 vCPUs (AMD EPYC, Intel Xeon).", "PBEsol relaxation of the crystal, in VASP (2 atoms): 21 s on 16 vCPUs (AMD EPYC).", "PBEsol relaxations along the path, in VASP (2 atoms): 297 s on 16 vCPUs (AMD EPYC).", "RPBE relaxation of the crystal, in VASP (2 atoms): 22 s on 16 vCPUs (AMD EPYC).", "RPBE relaxations along the path, in VASP (2 atoms): 444 s on 16 vCPUs (Intel Xeon)."]}